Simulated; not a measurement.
{"capacitor": "A film of tetragonal (P4mm) BaTiO₃ (001), 17 cation planes thick, ending in BaO, at the polar bulk's lattice, between Pt(001) electrodes", "model": "It's a periodic stack at 0 K, which starts as one domain with abrupt, coherent interfaces, though the search may move their outermost anions. One slab of the electrode joins the film's top to the next image's bottom, which shorts the capacitor. The cell's area is 15.7 Å², each plane has 1 of the film's cations, and the electrodes are strained onto it. All but three planes at each face of the film move sideways as one, so in its middle the octahedra can't tilt, nor the film polarise in its plane. Each electrode is centred on the fourfold axis of a simple perovskite's cell, and the stack is held to whatever symmetry it has.", "method": "Plane-wave PAW DFT in VASP 6.6.1 at 520 eV, with 6 irreducible k-points, Gaussian smearing of 0.15 eV and no spin. For each face the learned potential PET-MAD proposed structures, from the registries that keep a simple perovskite's fourfold axis, at one orientation of the electrode. Where it found several low ones, they were ranked by three DFT steps each, in a film of 9 cation planes whose middle was held as in the bulk. The whole stack's atoms and its third cell vector were then relaxed in r²SCAN+rVV10, with PET-MAD proposing the steps. Every other method is a single point on that structure. A barrier is the distance from the Fermi level to the film's band edge, extrapolated to its outermost cations along the straight line of the electrostatic potential at its middle's atoms, whose slope is the field. In a polar (001) fluorite that line is fitted with a tail from each face, which falls to 31% a plane, so its field is the one that the middle would have without the faces' distortions. r²SCAN+rVV10's edges are those of a crystal that repeats the film's middle, on a Γ-centred mesh and without spin–orbit coupling. Each other method's edges are those, moved by its difference from r²SCAN+rVV10 in the bulk. r²SCAN+rVV10, PBEsol, LDA and RPBE, whose gaps are too small, are each self-consistent in the whole stack, as is TASK, whose gap is wider. The values with HSE06's edges keep r²SCAN+rVV10's potential and Fermi level in the stack. Here HSE06 is also self-consistent in the whole stack, electrode included, on a coarser mesh of 3 irreducible k-points. Its difference from r²SCAN+rVV10 on that mesh is added to r²SCAN+rVV10's values on the usual one. A hybrid isn't reliable in metals, so neither HSE06 value is a reference for the other. As a second code, Quantum ESPRESSO 7.5 repeats PBEsol on the same structure and k-points, with PseudoDojo's norm-conserving pseudopotentials at 84 Ry.", "known_errors": "These ideal interfaces miss our marks against measured ones, which are rough, oxidised and full of defects. Our 52 barriers with HSE06's edges are a mean of 0.6 eV (28%) off, counting three that we couldn't calculate as wholly wrong, and their changes between electrodes 0.47 eV (94%), with 71% of signs right. In GaN the Fermi level always came out too near the valence band, by up to 1.2 eV. In our own tests, HSE06 in the whole stack differed from its edges alone by a mean of 0.15 eV, and by up to 0.7 (25%). An electrode twice as thick moved two stacks' barriers by up to 0.07 eV (3%), and Quantum ESPRESSO matched VASP's PBEsol barriers to a mean of 0.01 eV (under 1%). Faces of nearly the same energy can have very different barriers, and the search can miss a lower one. Between HfO₂, Hf₀.₅Zr₀.₅O₂ and ZrO₂ on one electrode, beyond the usual shift between those films, 30% of the barriers differed by over 0.25 eV (14% of their mean), and the worst by 2.5 eV, which can reverse the change on switching. So such a difference may come from the face that was found, and not from the film or electrode.", "numerical_checks": "The relaxation took 7 DFT points, and left a largest force of 0.024 eV/Å. A single point with spin ended with no moment over 0.05 µB. A finer k-mesh moves PBEsol's barriers by up to 0.039 eV (2.1% of its gap), and the voltage across the film from 0.403 to 0.441 V (by 9%).", "the_film's_bulk": {"lattice": "stress-free", "atoms_in_its_cell": 5, "that_cell's_r²SCAN+rVV10_edges_A": [3.965, 3.965, 4.061], "angles_deg": [90.0, 90.0, 90.0], "gaps_eV": {"r²SCAN+rVV10": 2.23, "PBEsol": 1.83, "LDA": 1.78, "RPBE": 1.91, "TASK": 2.62, "HSE06": 3.33}, "the_polar_phase's_r²SCAN+rVV10_polarisation_across_the_film_uC_per_cm2": 34.4, "its_PBEsol_optical_permittivity": 5.65}, "the_electrodes": {"crystal": "fcc Pt", "face": "Pt(001)", "r²SCAN+rVV10_bulk_a_b_c_A": [3.935, 3.935, 3.935], "principal_strains_to_fit_the_film_percent": [0.8, 0.8], "atomic_planes": 5, "atoms_in_its_first_plane": {"Pt": 2}}, "outcome_polarised_upwards": "It stays polar, with 111% of the bulk's polarisation across its middle.", "barriers_at_the_bottom_and_top_eV": {"HSE06's edges on r²SCAN+rVV10's line-up": {"for_electrons": [0.99, 1.45], "for_holes": [2.35, 1.89]}, "r²SCAN+rVV10": {"for_electrons": [0.6, 1.06], "for_holes": [1.63, 1.18]}, "PBEsol": {"for_electrons": [0.47, 0.87], "for_holes": [1.37, 0.96]}, "LDA": {"for_electrons": [0.42, 0.78], "for_holes": [1.36, 1.01]}, "RPBE": {"for_electrons": [0.51, 0.9], "for_holes": [1.41, 1.01]}, "TASK": {"for_electrons": [0.76, 1.27], "for_holes": [1.87, 1.36]}, "HSE06 in the whole stack": {"for_electrons": [1.16, 1.64], "for_holes": [2.18, 1.7]}, "PBEsol in Quantum ESPRESSO": {"for_electrons": [0.47, 0.89], "for_holes": [1.37, 0.94]}}, "upward_field_in_the_film_MV_per_cm": {"r²SCAN+rVV10": 1.4, "PBEsol": 1.2, "LDA": 1.1, "RPBE": 1.2, "TASK": 1.6, "HSE06 in the whole stack": 1.5, "PBEsol in Quantum ESPRESSO": 1.3}, "barriers_on_the_coarser_mesh_eV": {"r²SCAN+rVV10": {"for_electrons": [0.65, 1.18], "for_holes": [1.58, 1.06]}, "HSE06": {"for_electrons": [1.21, 1.76], "for_holes": [2.13, 1.58]}}, "run_times": ["search for an interface's structure with the learned potential PET-MAD, 2 runs (27 atoms): 28 to 29 s each on 8 vCPUs (AMD EPYC).", "first relaxation of a capacitor with the learned potential PET-MAD, 3 runs (32 to 52 atoms): 14 to 18 s each on 8 vCPUs (AMD EPYC).", "PBEsol single points of a capacitor, and of a crystal that repeats its film's middle, in Quantum ESPRESSO (52 atoms): 1,092 s on 32 vCPUs (AMD EPYC)."]}